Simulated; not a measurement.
{"material": "P-4m2 InGaP₂(001) [zincblende (100)] on Pa-3 FeS₂(100)", "family": "junctions of semiconductors and insulators", "design": {"substrate": "FeS2", "film": "InGaP2", "fit": 1}, "method": "One abrupt interface between two stoichiometric slabs in vacuum, at 0 K, with the film strained to the substrate. Indices are on the axes of each space group's standard setting. Each crystal was relaxed beforehand in r²SCAN+rVV10 in VASP. The learned potential PET-MAD ranked its faces and endings, and with D3 chose the arrangement, and but for magnetic metals and some other magnets set the film's thinning and inner displacements and each slab's far face, which DFT holds as they are. r²SCAN+rVV10 in our DFT code (PAW, 480 eV, dipole correction) relaxed up to 6 Å on each side of the interface, and the same atoms of each slab alone, for up to three pairs of endings. The values are those of the pair with the highest work of separation less the cost of its two cuts, which is the potential's less what the bare slabs gain in DFT. A further search with PET-MAD and D3 then tried InGaP₂(001) with endings that keep alternate atoms of a plane, as on a chessboard. Its best pair of endings was relaxed in the same way, with its next if that was within 0.5 J/m², unless the potential put them over 1.5 J/m² behind the first search's best. They're ranked against single points of the first search's leading pair on that build, whose relaxed bare substrate they use where they share it. In that ranking the cuts' costs are from the bare slabs' DFT energies. Any lead of under 0.4 J/m² then counts as a tie, as does one against a further pair that rests on the cost of a slab whose two faces are unlike. Band edges are those of the unstrained bulk crystals in HSE06, plus any spin–orbit shift, lined up by the atoms' potentials in each slab's middle, and followed to the interface along any field there. The spin–orbit shifts of InGaP₂ are from r²SCAN in VASP.", "check_against_measurements": {"summary": "The valence offsets were compared with published measurements on 103 pairs, whatever face was measured, and the conduction offsets on 40, many of them derived from measured gaps. They were 0.91 and 0.93 eV off (root mean square). Half of the valence offsets were within 0.38 eV, but 19 missed by over 1 eV, and the worst by 3.9 eV. Sorted afterwards, those with a face that is said to be made neutral by a partly filled plane, or with a warning of a field, did no better than predicting no change, and those with a gap of over 6 eV were about 1.2 eV off. The work and the dipole are unchecked. About a fifth of the library was added after this comparison: most of its magnets, ordered alloys and semimetals, every crystal of over 24 atoms, and those with Pr, Nd or a noble gas.", "properties": {"valence offset": {"bar": "missed, with a mean error in a change of 0.92 eV, against a bar of 0.35 and 1.76 for predicting no change", "least_change_taken_as_resolved": "0.95 eV"}, "conduction offset": {"bar": "missed, with a mean error in a change of 0.70 eV, against a bar of 0.35 and 1.42 for predicting no change", "least_change_taken_as_resolved": "0.95 eV"}}}, "warnings": ["Under this face, InGaP₂'s ordered cell has planes with unlike shares of In and Ga, where a random alloy's are alike. So its bare levels and the values belong to this ordering and ending, and needn't be the alloy's.", "InGaP₂ is a small ordered cell, which stands for a crystal whose mixed atoms are usually disordered. Its gap and band edges may differ from a random one's by a few tenths of an eV.", "Nothing tests how far the two crystals would react in time, or whether this interface could be grown. Other faces, endings or oxygen contents can give very different values."], "caution": "Some of these results are doubtful; see the notes after them.", "substrate": {"formula": "FeS2", "space_group": "Pa-3", "lattice_lengths_A": [5.389, 5.389, 5.389], "face": "(100)", "cells_in_the_ending": 1, "outer_planes_before_relaxing": "S₂, Fe₂ at 0.6 Å, S₂ at 1.2 Å, S₂ at 2.7 Å", "on_the_relaxed_bare_face": "each element's outermost atom lies at a depth of 0.0 Å for S and 0.7 Å for Fe", "hse06_gap_eV": 2.24, "r2scan_rvv10_gap_without_spin_orbit_coupling_eV": 0.92, "spin_orbit_coupling_included": false, "bare_ionisation_energy_eV": 6.45, "bare_electron_affinity_eV": 4.21}, "film": {"formula": "InGaP2", "space_group": "P-4m2", "lattice_lengths_A": [3.985, 3.985, 5.709], "face": "(001)", "cells_in_the_ending": 2, "outer_planes_before_relaxing": "Ga, P₂ at 1.3 Å, In₂ at 2.9 Å", "on_the_relaxed_bare_face": "each element's outermost atom lies at a depth of 0.0 Å for Ga, 0.1 Å for P and 1.8 Å for In", "note": "The lattice lengths are the unstrained crystal's, and the bare levels the strained film's.", "hse06_gap_eV": 1.78, "r2scan_rvv10_gap_without_spin_orbit_coupling_eV": 1.39, "spin_orbit_coupling_included": true, "bare_ionisation_energy_eV": 5.09, "bare_electron_affinity_eV": 3.31}, "fit": "2 cells of InGaP₂(001) on 1 of FeS₂(100), with [110] along [010], in 29.0 Å² and 86 atoms; the film is strained by −4.4% and −4.4% in the plane and +4.3% along its normal", "values": {"valence_offset_eV": 1.13, "conduction_offset_eV": 0.67, "work_of_separation_J_per_m2": null, "shortest_distance_across_A": 2.44, "interface_dipole_eV": null, "alignment": "staggered (type II), with the lower conduction edge in FeS₂ and the higher valence edge in InGaP₂"}, "standard_errors": {"work_of_separation_J_per_m2": null, "valence_offset_eV": 0.07, "conduction_offset_eV": 0.07, "interface_dipole_eV": null, "shortest_distance_across_A": 0.16}, "definitions": {"valence_offset_eV": "The film's valence edge less the substrate's.", "conduction_offset_eV": "The film's conduction edge less the substrate's.", "work_of_separation_J_per_m2": "The energy to part the interface into two relaxed slabs, with the film still strained.", "shortest_distance_across_A": "The shortest distance between an atom of the substrate and one of the film.", "interface_dipole_eV": "How far joining raises the film's levels against the substrate's, from where a common vacuum level puts them.", "standard_errors": "Rough allowances for tied endings, a field in a slab, charge in r²SCAN's bands or a semimetal's gap on the k-mesh. They aren't statistical, and leave out the method's own error."}, "search": ["FeS₂ ends, before relaxing and in one cell of its face, in S₂, Fe₂ at 0.6 Å, S₂ at 1.2 Å, S₂ at 2.7 Å", "InGaP₂(001) is made neutral by a partly filled outer plane, and ends, before relaxing and in 2 cells of its face, in Ga, P₂ at 1.3 Å, In₂ at 2.9 Å", "InGaP₂'s indices are on its ordered cell's axes, and its (001) is the (100) face of its parent zincblende"], "other_endings": null, "bonding": "shortest distance across 2.44 Å (P–Fe, the film's atom first); contacts within 1.17 times their covalent radii and 0.7 Å of both atoms' shortest: P–Fe 6.9 per nm² at 2.44–2.63 Å, Ga–Fe 3.4 per nm² at 2.50 Å, Ga–S 3.4 per nm² at 2.58 Å", "structure": {"cell_A": [[5.389, 0.0, 0.0], [0.0, 5.389, 0.0], [0.0, 0.0, 60.48]], "symbols": "S S Fe Fe S S S S Fe Fe S S S S Fe Fe S S S S Fe Fe S S S S Fe Fe S S S S Fe Fe S S S S Fe Fe S S S S Fe Fe S S S S Fe Fe S S Ga P P In In P P Ga Ga P P In In P P Ga Ga P P In In P P Ga Ga P P In In P P Ga", "substrate_atoms": 54, "positions_from_the_learned_potential_A": [[3.34, 4.75, 7.31], [4.74, 2.06, 7.31], [5.34, 0.07, 8.03], [2.74, 2.76, 8.03], [2.06, 0.66, 8.45], [0.63, 3.36, 8.45], [3.32, 3.32, 9.98], [4.77, 0.63, 9.98], [5.38, 2.69, 10.59], [2.7, 5.38, 10.59], [2.07, 2.06, 11.21], [0.63, 4.76, 11.21], [3.31, 4.77, 12.65], [4.77, 2.08, 12.65], [0.0, 0.0, 13.27], [2.69, 2.69, 13.27], [2.08, 0.62, 13.89], [0.62, 3.31, 13.89], [3.31, 3.31, 15.35], [4.77, 0.62, 15.35], [0.0, 2.69, 15.97], [2.69, 0.0, 15.97], [2.08, 2.08, 16.58], [0.62, 4.77, 16.58], [3.31, 4.77, 18.04], [4.77, 2.08, 18.04], [0.0, 0.0, 18.66], [2.69, 2.69, 18.66], [2.08, 0.62, 19.28], [0.62, 3.31, 19.28], [3.31, 3.31, 20.74], [4.77, 0.62, 20.74], [0.0, 2.69, 21.35], [2.69, 0.0, 21.35], [2.08, 2.08, 21.97], [0.62, 4.77, 21.97], [3.31, 4.77, 23.43], [4.77, 2.08, 23.43], [0.0, 0.0, 24.05], [2.69, 2.69, 24.05], [2.08, 0.62, 24.67], [0.62, 3.31, 24.67], [3.31, 3.31, 26.11], [4.77, 0.63, 26.12], [5.38, 2.7, 26.74], [2.7, 0.0, 26.72], [2.07, 2.08, 27.36], [0.62, 4.77, 27.36], [3.35, 4.74, 28.76], [4.75, 2.07, 28.85], [0.06, 5.37, 29.43], [2.64, 2.65, 29.43], [2.13, 0.63, 30.0], [0.6, 3.32, 30.0], [1.38, 1.78, 53.17], [2.93, 0.24, 53.05], [5.24, 3.32, 53.04], [1.39, 4.48, 51.35], [4.08, 1.78, 51.35], [0.04, 0.44, 49.72], [2.73, 3.13, 49.72], [1.39, 1.78, 48.37], [4.08, 4.47, 48.37], [2.73, 0.43, 47.01], [0.04, 3.13, 47.01], [1.38, 4.48, 45.39], [4.08, 1.78, 45.39], [0.03, 0.43, 43.78], [2.73, 3.13, 43.78], [1.39, 1.78, 42.42], [4.08, 4.47, 42.42], [2.73, 0.43, 41.05], [0.04, 3.13, 41.05], [1.38, 4.48, 39.44], [4.08, 1.78, 39.44], [0.03, 0.43, 37.82], [2.73, 3.13, 37.82], [1.39, 1.78, 36.46], [4.08, 4.47, 36.46], [2.69, 0.38, 35.09], [0.06, 3.15, 35.13], [1.3, 4.46, 33.41], [4.04, 1.83, 33.58], [0.24, 0.78, 31.9], [2.73, 3.04, 31.85], [3.91, 4.85, 31.36]], "relaxed_positions_A": [[3.34, 4.75, 7.31], [4.74, 2.06, 7.31], [5.34, 0.07, 8.03], [2.74, 2.76, 8.03], [2.06, 0.66, 8.45], [0.63, 3.36, 8.45], [3.32, 3.32, 9.98], [4.77, 0.63, 9.98], [5.38, 2.69, 10.59], [2.7, 5.38, 10.59], [2.07, 2.06, 11.21], [0.63, 4.76, 11.21], [3.31, 4.77, 12.65], [4.77, 2.08, 12.65], [0.0, 0.0, 13.27], [2.69, 2.69, 13.27], [2.08, 0.62, 13.89], [0.62, 3.31, 13.89], [3.31, 3.31, 15.35], [4.77, 0.62, 15.35], [0.0, 2.69, 15.97], [2.69, 0.0, 15.97], [2.08, 2.08, 16.58], [0.62, 4.77, 16.58], [3.31, 4.77, 18.04], [4.77, 2.08, 18.04], [0.0, 0.0, 18.66], [2.69, 2.69, 18.66], [2.08, 0.62, 19.28], [0.62, 3.31, 19.28], [3.31, 3.31, 20.74], [4.77, 0.62, 20.74], [0.0, 2.69, 21.35], [2.69, 0.0, 21.35], [2.08, 2.08, 21.97], [0.62, 4.77, 21.97], [3.31, 4.77, 23.43], [4.77, 2.08, 23.43], [0.0, 0.0, 24.05], [2.69, 2.69, 24.05], [2.08, 0.62, 24.67], [0.62, 3.31, 24.67], [3.32, 3.31, 26.12], [4.77, 0.63, 26.12], [5.38, 2.69, 26.74], [2.7, -0.0, 26.73], [2.07, 2.07, 27.37], [0.62, 4.76, 27.37], [3.34, 4.75, 28.78], [4.75, 2.08, 28.87], [0.06, 5.37, 29.45], [2.64, 2.65, 29.44], [2.13, 0.63, 30.02], [0.61, 3.33, 30.04], [1.37, 1.75, 53.19], [2.91, 0.22, 53.07], [5.23, 3.3, 53.07], [1.38, 4.46, 51.37], [4.07, 1.76, 51.37], [0.03, 0.41, 49.74], [2.72, 3.1, 49.74], [1.37, 1.75, 48.39], [4.07, 4.45, 48.39], [2.72, 0.41, 47.03], [0.03, 3.1, 47.03], [1.37, 4.45, 45.42], [4.07, 1.76, 45.42], [0.02, 0.41, 43.8], [2.72, 3.11, 43.8], [1.37, 1.75, 42.44], [4.07, 4.45, 42.44], [2.72, 0.41, 41.08], [0.03, 3.1, 41.08], [1.37, 4.45, 39.46], [4.07, 1.76, 39.46], [0.02, 0.41, 37.85], [2.72, 3.11, 37.85], [1.37, 1.75, 36.49], [4.07, 4.45, 36.49], [2.67, 0.34, 35.11], [0.05, 3.13, 35.14], [1.29, 4.42, 33.39], [4.02, 1.79, 33.61], [0.29, 0.83, 31.93], [2.78, 3.06, 31.85], [3.97, 4.87, 31.4]], "largest_force_eV_per_A": 0.026}, "notes_on_the_results": {"warnings": ["InGaP₂'s bare levels, and so the dipole, are those of its partly filled plane, and may be far from a real surface's. So may the line-up, where the crystals hardly bond.", "Another arrangement ties with the reported one, so its values could have come first."], "why_null": "Values of other_endings, work_of_separation_J_per_m2 and interface_dipole_eV that aren't known to be sound are left out."}, "run_times": ["structure search with the learned potential PET-MAD and D3 (86 atoms): 311 s on 16 vCPUs (Intel Xeon).", "r²SCAN+rVV10 potentials and edges of a bulk crystal in our DFT code, 2 runs (4 to 12 atoms): 5 to 13 s each on 16 vCPUs (AMD EPYC).", "HSE06 band edges of a bulk crystal in our DFT code, 2 runs (4 to 12 atoms): 8 to 9 s each on 16 vCPUs (AMD EPYC).", "r²SCAN+rVV10 relaxation of a slab in our DFT code, 5 runs (32 to 86 atoms): 40 to 797 s each on 16 vCPUs (AMD EPYC, Intel Xeon).", "r²SCAN+rVV10 single point of a slab in our DFT code, 5 runs (32 to 86 atoms): 16 to 91 s each on 16 vCPUs (AMD EPYC).", "structure search with the learned potential PET-MAD and D3 (86 atoms): 174 s on 16 vCPUs (Intel Xeon).", "r²SCAN+rVV10 single point of a slab in our DFT code, 7 runs (32 to 86 atoms): 20 to 584 s each on 8 vCPUs (AMD EPYC, Intel Xeon).", "potentials and band edges of a bulk crystal in our DFT code, in r²SCAN+rVV10, 2 runs (4 to 12 atoms): 6 to 8 s each on 16 vCPUs (Intel Xeon).", "r²SCAN+rVV10 relaxation of a slab in our DFT code, 2 runs (86 atoms): 353 to 374 s each on 16 vCPUs (Intel Xeon).", "r²SCAN+rVV10 relaxation of a slab in our DFT code, 2 runs (32 atoms): 40 to 211 s each on 8 vCPUs (AMD EPYC, Intel Xeon).", "energies of bare slabs, with their faces cut and relaxed, in the learned potential PET-MAD with D3, 2 runs (32 atoms): 32 to 33 s each on 4 vCPUs (AMD EPYC).", "HSE06 band edges of FeS₂, at listed points and over the zone, in our DFT code (12 atoms): 10 s on 16 vCPUs (AMD EPYC).", "HSE06 band edges of InGaP₂, at listed points and over the zone, in our DFT code (4 atoms): 10 s on 16 vCPUs (Intel Xeon)."]}